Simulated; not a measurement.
{"series": "Pairs of Ga on a site of Si with a defect on a site of Si in 4H-SiC, at the charge -2", "what_changes": "the partner", "about": "These values are gathered from the members' own records, and the series may have further members that aren't given here. A pair of members is compared in the methods that have both. The methods disagree on it if two put it in opposite orders, each by more than any stated margin, and it's otherwise too close to tell if one is within that margin. Signs are counted likewise. A percentage is null where the mean size is within the margin. Agreement between methods doesn't show that they're right.", "quantities": [{"quantity": "the relaxation volume with the Fermi level tied to the valence band's edge, in Å³", "methods_and_checks": ["Plane-wave PAW DFT, from supercells' stresses, with each method on its own lattice. Against measurements, and as a share of their mean size, HSE06 missed the volumes of 12 dopants in Si, Ge, GaAs and diamond by 20% on average, the pressure shifts of 16 levels in Si, Ge, GaAs and InP by 19%, and the traceless dipoles of 6 defects in Si and diamond by 26%, with every clear sign right. Most of those levels' shifts are largely the band's own. No other host was checked, and so no oxide or nitride."], "members": [{"member": "B on a site of Si", "note": "In the search this pair lay above its separated parts at every Fermi level, so it isn't bound, and would last only while they can't move.", "HSE06": -1.4, "DD-r²SCAN": -1.3, "r²SCAN": -1.6}, {"member": "Be on a site of Si", "note": "In the search this pair lay above its separated parts at every Fermi level, so it isn't bound, and would last only while they can't move.", "HSE06": 4.2, "DD-r²SCAN": 4.4, "r²SCAN": 3.8, "HSEsol": 3.8}, {"member": "Ga on a site of Si", "note": "In the search this pair lay above its separated parts at every Fermi level, so it isn't bound, and would last only while they can't move.", "HSE06": 9.5, "DD-r²SCAN": 9.3, "r²SCAN": 9.1}, {"member": "Mg on a site of Si", "note": "In the search this pair lay above its separated parts at every Fermi level, so it isn't bound, and would last only while they can't move.", "HSE06": 12.5, "DD-r²SCAN": 12.4, "r²SCAN": 12.2}, {"member": "Sc on a site of Si", "note": "In the search this pair lay above its separated parts at every Fermi level, so it isn't bound, and would last only while they can't move.", "HSE06": 14.7, "DD-r²SCAN": 14.7, "r²SCAN": 14.5, "HSEsol": 14.1}, {"member": "vanadium on a site of Si", "note": "In the search this pair lay above its separated parts at every Fermi level, so it isn't bound, and would last only while they can't move.", "HSE06": 11.1, "DD-r²SCAN": 11.1, "r²SCAN": 10.7}], "agreement": {"margin": 0.7, "all methods": {"on_each_member's_sign": {"agree": 6, "disagree": 0}, "on_each_pair's_order": {"agree": 15, "disagree": 0}}, "DD-r²SCAN against HSE06": {"on_each_member's_sign": {"agree": 6, "disagree": 0}, "on_each_pair's_order": {"agree": 15, "disagree": 0}, "mean_difference": 0.0, "mean_absolute_difference_as_percent_of_the_mean_size": 1.1, "mean_absolute_difference_in_changes_between_members_as_percent_of_their_mean_size": 2.4}, "r²SCAN against HSE06": {"on_each_member's_sign": {"agree": 6, "disagree": 0}, "on_each_pair's_order": {"agree": 15, "disagree": 0}, "mean_difference": -0.317, "mean_absolute_difference_as_percent_of_the_mean_size": 3.6, "mean_absolute_difference_in_changes_between_members_as_percent_of_their_mean_size": 1.6}, "HSEsol against HSE06": {"on_each_member's_sign": {"agree": 2, "disagree": 0}, "on_each_pair's_order": {"agree": 1, "disagree": 0}, "mean_difference": -0.5, "mean_absolute_difference_as_percent_of_the_mean_size": 5.3, "mean_absolute_difference_in_changes_between_members_as_percent_of_their_mean_size": 1.9}}}]}